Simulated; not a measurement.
{"formula": "La4Si7", "space_group": "C2/m", "property": "orbital make-up of the electronic states", "method": {"name": "r²SCAN, with Löwdin's projections of the states", "program": "our DFT code", "known_error": "In our tests on 61 crystals, our DFT code and VASP agreed within 0.05 eV on a centre and 1 point on a share nine times in ten, but another choice of orbitals often changes a share by 10 to 60% of itself, and typically moves a centre by 0.1 eV, or by 0.3 for an early metal's d and 0.7 for a metal's p."}, "notes": ["Our DFT code projects the states on free atoms' orbitals, made orthogonal by Löwdin's method, and our own script averages over energy, so counts and shares are approximate.", "A shell's centre is the mean energy of the middle 80% of its filled states, over all its element's atoms, and its marks are the means around their 10% and 90% points. Its count includes its share of the bonds, so a formally empty shell has one too.", "Energies are from the Fermi level, and states are counted down to −12 eV, or −17 for La 5d and Si 3p. A shell may have gaps between its marks, so its centre is a mean and needn't be a level. Weight in a distant band can pull a mark far out, and the centre too.", "Densities of states are of both spins, and are converged to about 5%, except beside narrow peaks and in dips. Those at the Fermi level are averaged over about 0.1 eV, so beside a steep edge they take in its tail.", "The rest of the states lies in shells that aren't named, such as most elements' outer s, or in no orbital, as between the atoms. Most metals' empty p shells aren't projected on, so their neighbours' counts and shares take in part of that weight.", "The d shell of La is wide enough to take in part of the neighbours' states, so its weight in the filled states and at the Fermi level can be too high.", "The f shell of La is empty in the free atom, so its count is mixed in from other states, and its weight in the filled states and at the Fermi level depends much on the projection."], "values": {"filled_shells": {"La 5d": {"electrons_per_atom": 2.2, "centre_eV": -2.6, "lower_mark_eV": -8.0, "upper_mark_eV": -0.5}, "La 4f": {"electrons_per_atom": 0.2, "centre_eV": -1.77, "lower_mark_eV": -5.8, "upper_mark_eV": -0.2}, "Si 3p": {"electrons_per_atom": 2.8, "centre_eV": -3.51, "lower_mark_eV": -7.7, "upper_mark_eV": -1.3}}, "states_at_the_fermi_level_per_eV_per_atom": 0.46, "mean_states_per_eV_per_atom_in_ranges_from_the_fermi_level": {"−1.5 to 0 eV": 0.35, "−0.3 to 0 eV": 0.42, "0 to 0.3 eV": 0.52, "0 to 1.5 eV": 0.68}, "shares_at_the_fermi_level_percent": {"La 5d": 43, "Si 3p": 29, "La 4f": 10, "the rest": 18}, "states_at_the_fermi_level_per_eV_per_atom_of_its_element": {"La 5d": 0.55, "La 4f": 0.13, "Si 3p": 0.21}}, "structure": {"cell": {"a": 8.727, "b": 8.434, "c": 13.946, "beta": 91.57}, "sites": [["La", "4i", 0.1298, 0, 0.1252], ["La", "4i", 0.3706, 0, 0.8751], ["La", "8j", 0.139, 0.2461, 0.3702], ["Si", "4i", 0.113, 0, 0.7114], ["Si", "4i", 0.1241, 0, 0.5424], ["Si", "4i", 0.3877, 0, 0.2991], ["Si", "8j", 0.118, 0.2555, 0.7912], ["Si", "8j", 0.1232, 0.2488, 0.9603]], "relaxed_in": "r²SCAN", "starting_structure": "a guess, made by putting other elements into another crystal's structure, and relaxing or resizing it with learned potentials"}, "ground_state": {"method": "r²SCAN", "program": "our DFT code", "energy_above_hull_meV_per_atom": 21, "magnetic_order": "none"}, "notes_on_the_results": {"notes": ["Within 1.5 eV of the Fermi level the density of states, per eV and atom and averaged over about 0.1 eV, is highest (1.02) at the upper end of that range. Within 1.5 eV of the Fermi level it is lowest (0.23) at −0.75 eV.", "The remaining notes are on the crystal's structure and ground state.", "Another structure of this formula, one built by analogy with a form of La₄Ge₇, in space group C222_1, lies 19 meV per atom below the crystal."]}, "run_times": {"this_property": ["Our DFT code, r²SCAN single point with density of states (22 atoms, 108 k-points, 605-point k-mesh for the density of states): 87 s on 16 vCPUs (AMD EPYC)."]}}